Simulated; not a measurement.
{"formula": "Ag2MnSnTe4", "space_group": "Pmn2_1", "property": "orbital make-up of the electronic states", "method": {"name": "r²SCAN+rVV10, with Löwdin's projections of the states", "program": "our DFT code", "known_error": "In our tests on 61 crystals, our DFT code and VASP agreed within 0.05 eV on a centre and 1 point on a share nine times in ten, but another choice of orbitals often changes a share by 10 to 60% of itself, and typically moves a centre by 0.1 eV, or by 0.3 for an early metal's d and 0.7 for a metal's p."}, "notes": ["Our DFT code projects the states on free atoms' orbitals, made orthogonal by Löwdin's method, and our own script averages over energy, so counts and shares are approximate.", "A shell's centre is the mean energy of the middle 80% of its filled states, over all its element's atoms, and its marks are the means around their 10% and 90% points. Its count includes its share of the bonds, so a formally empty shell has one too.", "Energies are from the valence-band top, and states are counted down to −12 eV, or −17 for Sn 5s, Sn 5p, Te 5s and Te 5p. A shell may have gaps between its marks, so its centre is a mean and needn't be a level. Weight in a distant band can pull a mark far out, and the centre too.", "The shares of the highest filled and the lowest empty state are means over any states that are degenerate with them. Those within 0.3 eV can differ, since a flatter band nearby can outweigh that state.", "The rest of the states lies in shells that aren't named, such as most elements' outer s, or in no orbital, as between the atoms. Most metals' empty p shells aren't projected on, so their neighbours' counts and shares take in part of that weight.", "These states are calculated without spin–orbit coupling, which would split Sn 5p and Te 5p.", "The remaining notes are on the crystal's structure and ground state.", "Without a U, the gap in r²SCAN+rVV10 of a compound with moments on an open d shell can be several times too narrow.", "With spin–orbit coupling a gap in r²SCAN+rVV10 is usually too narrow, so it needn't be nearer the real one than the gap without.", "r²SCAN+rVV10 can choose the wrong magnetic order, or give one to a crystal that really has none."], "caution": "The crystal's structure or ground state is in some doubt; see the notes after the results.", "values": {"filled_shells": {"Ag 4d": {"electrons_per_atom": 9.9, "centre_eV": -3.95, "lower_mark_eV": -4.6, "upper_mark_eV": -2.2}, "Mn 3d": {"electrons_per_atom": 5.4, "centre_eV": -3.39, "lower_mark_eV": -4.3, "upper_mark_eV": -1.6}, "Sn 5s": {"electrons_per_atom": 1.4, "centre_eV": -8.27, "lower_mark_eV": -12.1, "upper_mark_eV": -5.7}, "Sn 5p": {"electrons_per_atom": 2.2, "centre_eV": null, "lower_mark_eV": null, "upper_mark_eV": -1.9}, "Te 5s": {"electrons_per_atom": 1.8, "centre_eV": -11.35, "lower_mark_eV": -12.1, "upper_mark_eV": -7.8}, "Te 5p": {"electrons_per_atom": 4.6, "centre_eV": -2.7, "lower_mark_eV": -4.9, "upper_mark_eV": -0.7}}, "shares_within_0.3_eV_of_the_valence_band_top_percent": {"Te 5p": 73, "Ag 4d": 13, "Mn 3d": 8, "Sn 5p": 1, "Te 5s": 1, "the rest": 3}, "shares_within_0.3_eV_of_the_conduction_band_bottom_percent": {"Te 5p": 49, "Sn 5s": 22, "Mn 3d": 14, "Te 5s": 3, "Ag 4d": 3, "Sn 5p": 2, "the rest": 8}, "shares_of_the_highest_filled_state_percent": {"Te 5p": 72, "Ag 4d": 14, "Mn 3d": 11, "Sn 5p": 1, "the rest": 2}, "shares_of_the_lowest_empty_state_percent": {"Te 5p": 37, "Sn 5s": 22, "Te 5s": 14, "Mn 3d": 6, "Sn 5p": 2, "Ag 4d": 1, "the rest": 19}}, "structure": {"cell": {"a": 8.891, "b": 7.829, "c": 7.433}, "sites": [["Ag", "4b", 0.2525, 0.1755, 0], ["Mn", "2a", 0, 0.6579, 0.0173], ["Sn", "2a", 0, 0.3374, 0.5131], ["Te", "2a", 0, 0.3332, 0.1393], ["Te", "2a", 0, 0.665, 0.6508], ["Te", "4b", 0.2535, 0.1602, 0.63]], "relaxed_in": "r²SCAN+rVV10", "starting_structure": "a guess, made by putting other elements into a known structure and scaling its cell"}, "ground_state": {"method": "r²SCAN+rVV10", "program": "our DFT code", "energy_above_hull_meV_per_atom": 42, "magnetic_order": "antiferromagnetic"}, "notes_on_the_results": {"notes": ["Part of Sn 5p lies far down, among the s bands, which pull its lower mark down to −11.3 eV, and can pull its centre too, which comes out at −4.59 eV, so neither is given as a value.", "The remaining notes are on the crystal's structure and ground state.", "The ground state's band edges weren't searched for again with spin–orbit coupling, so its gap with that may be too wide."]}, "run_times": {"this_property": ["Our DFT code, r²SCAN+rVV10 single point with density of states (32 atoms, 36 k-points, 175-point k-mesh for the density of states, spin-polarised): 26 min on 16 vCPUs (Intel Xeon)."]}}